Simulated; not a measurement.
{"material": "P6₃/mmc CrSb(0001) on R-3m RbLuSe₂(0001)", "family": "metals on semiconductors and insulators", "design": {"substrate": "RbLuSe2", "film": "CrSb", "fit": 1}, "method": "One abrupt interface between two stoichiometric slabs in vacuum, at 0 K, with the film strained to the substrate. Indices are on the axes of each space group's standard setting. Each crystal was relaxed beforehand in r²SCAN+rVV10 in VASP. The learned potential PET-MAD ranked its faces and endings, and with D3 chose the arrangement, and but for magnetic metals and some other magnets set the film's thinning and inner displacements and each slab's far face, which DFT holds as they are. r²SCAN+rVV10 in our DFT code (PAW, 480 eV, dipole correction) relaxed up to 6 Å on each side of the interface, and the same atoms of each slab alone, for up to three pairs of endings. The values are those of the pair with the highest work of separation less the cost of its two cuts, which is the potential's less what the bare slabs gain in DFT. Band edges are those of the unstrained bulk crystals in HSE06, plus any spin–orbit shift from r²SCAN in VASP, lined up by the atoms' potentials in each slab's middle, and followed to the interface along any field there.", "check_against_measurements": {"summary": "The barriers were compared with published measurements on 249 pairs, whatever face was measured and with a pair's two barriers related by its measured gap, and were 0.45 eV off for electrons and 0.53 for holes (root mean square), with the largest misses on wide gaps. Their differences between two substrates under one metal beat predicting none, though for electrons only narrowly without the gaps of over 5 eV, but those between two metals on one substrate didn't: they were 0.44 eV off against 0.38, though 70% of those measured at 0.2 eV or more had the right sign. The works were compared with those of 62 pairs, mostly from liquid drops on ceramics or glass and then raised by 28% (the median by which the solid metals' calculated surface energies exceed their liquids' measured surface tensions), and were 0.76 J/m² too high on average, most of all on nitrides, SiC and diamond, and their differences were worse than predicting none (1.04 against 0.54 J/m²). The dipole is unchecked. Where two metals' barriers were calculated to differ by 0.65 eV or more, the measured difference was typically a third of that, so a ranking of metals is the calculation's, and may not hold in real contacts. The 25 electron barriers that were calculated at 0.6 eV or less, with 1.5 eV or more for holes, were 0.5 eV too low on average. About a fifth of the library was added after this comparison: most of its magnets, ordered alloys and semimetals, every crystal of over 24 atoms, and those with Pr, Nd or a noble gas. Eleven electron barriers with those metals, seven of them Cr's, were then 0.77 eV off, or 0.43 without Cr on BN, which was 2.2 eV too low. Three more were stopped unfinished.", "properties": {"electron barrier": {"bar": "missed, with an error in a change of substrate of 0.63 eV, against a bar of 0.40 and 1.31 for predicting no change", "least_change_taken_as_resolved": "0.65 eV"}, "hole barrier": {"bar": "missed, with an error in a change of substrate of 0.80 eV, against a bar of 0.40 and 1.71 for predicting no change", "least_change_taken_as_resolved": "0.8 eV"}}, "failed": {"a barrier's change between two metals on one substrate": "an error of 0.44 eV, against a bar of 0.40 and 0.38 for predicting no change", "work of separation": "an error in a change of 1.04 J/m², against a bar of 0.45 and 0.54 for predicting no change"}}, "known_limit": "Against measurements of liquid metals on crystals with a gap, this method's works of separation did worse than predicting no change. They are those of ideal, clean faces, and can be many times the measured ones, above all on diamond, SiC and nitrides. Where our DFT code holds a lanthanide's 4f shell in the core, it uses pslibrary's PAW files with an added f projector. That projector was set by agreement with VASP, so a repeat in VASP isn't wholly independent.", "warnings": ["r²SCAN often makes a magnetic metal's moments too large, as it may CrSb's.", "The 4f electrons of Lu are held in the core, as for a trivalent atom, by pslibrary's PAW files with an added f projector that was set by agreement with VASP.", "Nothing tests how far the two crystals would react in time, or whether this interface could be grown. Other faces, endings or oxygen contents can give very different values."], "caution": "Some of these results are doubtful; see the notes after them.", "substrate": {"formula": "RbLuSe2", "space_group": "R-3m", "lattice_lengths_A": [4.111, 4.111, 23.668], "face": "(0001)", "cells_in_the_ending": 2, "outer_planes_before_relaxing": "Rb, Se₂ at 2.4 Å", "on_the_relaxed_bare_face": "each element's outermost atom lies at a depth of 0.0 Å for Rb, 2.1 Å for Se and 3.6 Å for Lu", "hse06_gap_eV": 2.65, "r2scan_rvv10_gap_without_spin_orbit_coupling_eV": 2.34, "spin_orbit_coupling_included": true, "bare_ionisation_energy_eV": 1.61, "bare_electron_affinity_eV": -1.04}, "film": {"formula": "CrSb", "space_group": "P6_3/mmc", "lattice_lengths_A": [4.161, 4.161, 5.501], "face": "(0001)", "cells_in_the_ending": 1, "outer_planes_before_relaxing": "Sb, Cr at 1.4 Å, Sb at 2.8 Å", "on_the_relaxed_bare_face": "each element's outermost atom lies at a depth of 0.0 Å for Sb and 1.2 Å for Cr", "space_group_note": "The group is that without the spins. The cell was relaxed in a magnetic order of lower symmetry.", "note": "The lattice lengths are the unstrained crystal's, and the bare levels the strained film's.", "bare_work_function_eV": 4.7}, "fit": "2 cells of CrSb(0001) on 2 of RbLuSe₂(0001), with [11-20] along [11-20], in 29.3 Å² and 44 atoms; the film is strained by −1.2% and −1.2% in the plane and +1.3% along its normal", "values": {"electron_barrier_eV": 2.67, "hole_barrier_eV": -0.01, "work_of_separation_J_per_m2": 0.43, "shortest_distance_across_A": 3.79, "interface_dipole_eV": 3.07}, "standard_errors": {"electron_barrier_eV": 0.2, "hole_barrier_eV": 0.2, "interface_dipole_eV": 0.2}, "definitions": {"electron_barrier_eV": "The substrate's conduction edge less the Fermi level.", "hole_barrier_eV": "The Fermi level less the substrate's valence edge.", "work_of_separation_J_per_m2": "The energy to part the interface into two relaxed slabs, with the film still strained.", "shortest_distance_across_A": "The shortest distance between an atom of the substrate and one of the film.", "interface_dipole_eV": "How far joining raises the film's levels against the substrate's, from where a common vacuum level puts them.", "standard_errors": "Rough allowances for tied endings, a field in a slab, charge in r²SCAN's bands or a semimetal's gap on the k-mesh. They aren't statistical, and leave out the method's own error."}, "search": ["the learned potential PET-MAD, with D3's dispersion, relaxed 32 placings of 2 pairs of endings, and has a work of separation of 0.66 J/m² for this one", "RbLuSe₂(0001) is made neutral by a partly filled outer plane, and ends, before relaxing and in 2 cells of its face, in Rb, Se₂ at 2.4 Å", "CrSb ends, before relaxing and in one cell of its face, in Sb, Cr at 1.4 Å, Sb at 2.8 Å", "the potential has no spin, and was given V in place of Cr", "in the search, magnetic CrSb kept its bulk's structure throughout"], "other_endings": ["in the same DFT with CrSb ending in Cr, Sb at 1.4 Å, Cr at 2.8 Å, which ranks 0.29 J/m² behind: electron barrier 2.62 eV, hole barrier 0.03 eV, dipole +1.94 eV and work of separation 0.25 J/m², with a bare work function of 3.53 eV for CrSb and Cr–Rb nearest across (its joined cell's furthest atom, of Rb, moved 0.28 Å; less sure, for charge in r²SCAN's own bands and states deep in a bare slab's gap)"], "bonding": "shortest distance across 3.79 Å (Sb–Rb, the film's atom first); contacts within 1.17 times their covalent radii and 0.7 Å of both atoms' shortest: Sb–Rb 10.2 per nm² at 3.79–3.83 Å", "magnetism": ["bulk CrSb is antiferromagnetic, with 3.4 µB on Cr, which came lowest from 6 collinear starts in VASP's r²SCAN before it was relaxed, by 107 meV for each magnetic atom; longer and non-collinear orders weren't tried, and the real crystal's may differ", "in our DFT code's spheres, which differ from VASP's, its magnetic atoms nearest the interface have 3.0 µB on Cr, against 3.0 µB on Cr at the bare face; inside the slab they have 3.2 µB on Cr", "CrSb's cells are counted as magnetic ones, and its slab's moments needn't cancel", "with spins started as in the bulk, the joined cell has −8.2 µB, and its parts −7.9"], "moments_of_the_structures_atoms_bohr_magnetons": [0.0, 0.0, 0.0, 0.0, 0.0, 0.0, 0.0, 0.0, 0.0, 0.0, 0.0, 0.0, 0.0, 0.0, 0.0, 0.0, 0.0, 0.0, 0.0, 0.0, 0.0, 0.0, 0.0, 0.01, -3.96, 0.01, 3.04, 0.0, -3.2, 0.01, 3.24, -0.03, -3.02, 0.23, -3.96, 0.01, 3.04, 0.0, -3.19, 0.02, 3.25, -0.03, -2.99, 0.2], "structure": {"cell_A": [[-2.055, 3.56, 0.0], [-6.166, -3.56, 0.0], [0.0, 0.0, 51.84]], "symbols": "Rb Se Se Lu Lu Se Se Rb Rb Se Se Lu Lu Se Se Rb Rb Se Se Lu Lu Se Se Rb Cr Sb Cr Sb Cr Sb Cr Sb Cr Sb Cr Sb Cr Sb Cr Sb Cr Sb Cr Sb", "substrate_atoms": 24, "positions_from_the_learned_potential_A": [[-4.14, -0.01, 6.65], [-6.19, -1.19, 8.78], [-2.04, -1.18, 8.78], [-2.04, 1.2, 10.31], [-4.13, -2.38, 10.32], [-4.11, 0.0, 11.86], [-0.01, -0.0, 11.86], [-4.11, 2.37, 14.22], [-6.17, -1.19, 14.22], [-6.17, 1.19, 16.64], [-2.06, 1.19, 16.64], [-8.22, -0.0, 18.17], [-4.11, -0.0, 18.17], [-4.11, 2.37, 19.69], [-6.17, -1.19, 19.69], [-2.06, 1.19, 22.11], [-6.17, 1.19, 22.11], [-4.12, -0.01, 24.41], [-0.0, -0.0, 24.41], [-6.19, -1.2, 26.01], [-2.05, -1.18, 26.0], [-2.06, 1.19, 27.48], [-6.18, 1.18, 27.48], [-4.12, 0.0, 29.78], [-4.09, -2.36, 45.19], [-6.15, -1.17, 43.8], [-4.09, -2.36, 42.41], [-6.15, -3.55, 41.01], [-4.09, -2.36, 39.62], [-6.15, -1.17, 38.23], [-4.09, -2.36, 36.83], [-6.15, -3.55, 35.44], [-4.09, -2.36, 34.05], [-6.15, -1.17, 32.65], [-2.04, 1.2, 45.19], [-2.04, -1.17, 43.8], [-2.04, 1.2, 42.41], [-4.09, 0.01, 41.01], [-2.04, 1.2, 39.62], [-2.04, -1.17, 38.23], [-2.04, 1.2, 36.83], [-4.09, 0.01, 35.44], [-2.04, 1.2, 34.05], [-2.04, -1.17, 32.65]], "relaxed_positions_A": [[-4.14, -0.01, 6.65], [-6.19, -1.19, 8.78], [-2.04, -1.18, 8.78], [-2.04, 1.2, 10.31], [-4.13, -2.38, 10.32], [-4.11, 0.0, 11.86], [-0.01, -0.0, 11.86], [-4.11, 2.37, 14.22], [-6.17, -1.19, 14.22], [-6.17, 1.19, 16.64], [-2.06, 1.19, 16.64], [-8.22, 0.0, 18.17], [-4.11, 0.0, 18.17], [-4.11, 2.37, 19.69], [-6.17, -1.19, 19.69], [-2.06, 1.19, 22.11], [-6.17, 1.19, 22.11], [-4.12, -0.0, 24.51], [0.0, 0.0, 24.5], [-6.18, -1.2, 26.06], [-2.05, -1.18, 26.05], [-2.05, 1.19, 27.54], [-6.18, 1.18, 27.54], [-4.12, -0.0, 29.82], [-4.1, -2.36, 45.15], [-6.15, -1.17, 43.76], [-4.1, -2.36, 42.37], [-6.15, -3.55, 40.97], [-4.1, -2.36, 39.58], [-6.15, -1.17, 38.19], [-4.09, -2.36, 36.79], [-6.16, -3.55, 35.4], [-4.1, -2.36, 33.97], [-6.17, -1.19, 32.82], [-2.04, 1.2, 45.15], [-2.04, -1.17, 43.76], [-2.04, 1.2, 42.37], [-4.1, 0.01, 40.97], [-2.04, 1.2, 39.58], [-2.04, -1.17, 38.19], [-2.05, 1.19, 36.79], [-4.11, 0.01, 35.4], [-2.07, 1.18, 33.98], [-2.01, -1.16, 32.75]], "largest_force_eV_per_A": 0.049}, "notes_on_the_results": {"warnings": ["Alone, the slab of RbLuSe₂ has states deep in its gap, as a face that isn't fully reconstructed does. Its bare levels, the dipole and the work may therefore be far from a real surface's, and so may the line-up where the crystals hardly bond.", "The Fermi level has reached r²SCAN's own valence band, whose carriers hold it back, so the barriers are less sure. The edges are read just behind the relaxed atoms.", "A negative barrier's size isn't reliable, since the edges were corrected after the charge had settled, and the k-mesh misses the band's extremum. It means that there is little or no barrier, and that the other is about the gap."]}, "run_times": ["structure search with the learned potential PET-MAD and D3 (44 atoms): 94 s on 16 vCPUs (AMD EPYC).", "r²SCAN+rVV10 potentials and edges of a bulk crystal in our DFT code (4 atoms): 6 s on 16 vCPUs (AMD EPYC).", "HSE06 band edges of a bulk crystal in our DFT code (4 atoms): 39 s on 16 vCPUs (AMD EPYC).", "r²SCAN+rVV10 relaxation of a slab in our DFT code, 4 runs (24 to 44 atoms): 71 to 4,301 s each on 16 vCPUs (AMD EPYC, Intel Xeon).", "r²SCAN+rVV10 single point of a slab in our DFT code, 3 runs (24 to 44 atoms): 130 to 1,533 s each on 16 vCPUs (AMD EPYC, Intel Xeon).", "r²SCAN+rVV10 relaxation of a slab in our DFT code, 2 runs (20 atoms): 38 to 56 s each on 16 vCPUs (AMD EPYC).", "r²SCAN+rVV10 single point of a slab in our DFT code, 2 runs (20 atoms): 46 to 104 s each on 16 vCPUs (AMD EPYC, Intel Xeon)."]}